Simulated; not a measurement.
{"reaction": "TiH3I + SiH4 → TiH4 + SiH3I", "what": "Exchange of ligands in the gas: I on Ti changes places with H on the Si of SiH4.", "about": "One reaction of two uncharged molecules in the gas. The first is a precursor for atomic layer or chemical vapour deposition, a fragment of one or the product of its earlier exchanges, and the other a co-reactant, etchant, by-product or radical that it may meet. Such reactions run where doses overlap, and are only analogues of those on a surface. The reaction was listed by rule, so the same pair may react faster in another way, and its molecules may never have been made. Each is taken as a monomer, though some, such as BH3 and many of Al's, dimerise. Formulas show which atoms are joined, and no multiple bonds.", "method": {"program": "PySCF 2.15.1, in Gaussian basis sets with density fitting. Elements beyond Kr have scalar-relativistic core potentials, and lighter ones no relativity.", "search": "The learned potential OrbMol-v2 searched each molecule's shapes, conformers and spins. It sought the path from random guesses with the bonds half made, and by drawing the free molecules together, and followed each saddle down on both sides. Isomers of one complex are taken to interconvert freely.", "structures": "The lowest few forms of each molecule and the lowest path's saddles were relaxed in ωB97X-D3(BJ), in def2-TZVP with def2-SVP on C and H. So were that path's intermediates, and the reactants' complex and the deepest one where the potential binds them by over 34 kJ/mol, in one whole spin. That functional also gave the harmonic vibrations (by finite differences), the dipoles, the Mayer bond orders and the Hirshfeld charges, whose free atoms are spherical, spin-restricted Hartree–Fock ones.", "energies": "Single points on those structures in def2-TZVPD, with no counterpoise correction. ωB97M-V is the main method, and each molecule has the spin that is lowest in it. Open shells are unrestricted, and so is a singlet saddle, pair's complex or molecule with a partly filled d shell, where ωB97X-D3(BJ) finds that lower. Those states were tested for stability only in that functional, from which the others start. The d⁰ molecules of Cr, Ru and Os were tested too, unless a doubt says otherwise, but are taken as open shells only where all four functionals prefer that by 8 kJ/mol or more, since exact exchange favours it. Other singlet molecules are restricted and untested. r²SCAN has no exact exchange, and usually puts barriers too low. Spin–orbit coupling is left out, but for the levels of free O, OH and halogen atoms, which are from separate first-order PBE0 runs in our DFT code.", "CCSD(T)": "On restricted Hartree–Fock orbitals with a frozen core, in def2-TZVPP, plus MP2's change on going to def2-QZVPP. It isn't extrapolated to a complete basis. Transition metals' outer s and p shells, and the d shells of Ga to Br and In to I, are correlated in these valence bases with no counterpoise correction, which overbinds their saddles and complexes (by up to 26 kJ/mol, or 39%, in a few tests in MP2).", "thermal_terms": "Ideal gases at 1 bar, of rigid rotors with unscaled harmonic vibrations, each in one conformer. The entropy of modes under about 100 cm⁻¹ is damped by Grimme's formula. All the methods share these terms.", "rates": "Transition-state theory from the free reactants over each saddle, with Eckart's tunnelling. That is in series with their meeting, as hard spheres 5 Å across, and with the products' parting, by detailed balance with such a meeting (or for a single product, with its falling apart at kT/h). They're forward rates, in the limit of high pressure, with any complex in a steady state. An error of 10 kJ/mol changes one eightfold at 300 °C. The shared entropies' error can be tenfold too, and isn't in the spread."}, "known_errors": ["Against measurements on small molecules, ωB97M-V missed three of our five marks. Its reaction enthalpies are off by 7 kJ/mol on average (8%) in 27 cases with no transition metal, which passed, and by 20 (24%) in 14 with one, which missed. Its 16 rates of abstraction are off threefold on average, which passed. Its 12 other rates are off twentyfold, and their changes between like cases by 106%, which missed. The worst are its only two of transition metals: Ti(NMe2)4 with NH3 is ten million times too slow, for no known reason, and Fe(CO)4 with H2, which changes spin, 20,000 times too fast. Its 20 activation energies are off by 7 kJ/mol (42%), which missed. In that order CCSD(T), which lacks that Ti case, is off by 6%, 16%, elevenfold, eightfold and 21%. Four more cases have no calculated rate. Nearly all the rates are of silanes and germanes, and none is of Mo, W, Ru, Rh or Ir, nor of an exchange between centres, a silylation, an addition to an oxo or a transfer of O.", "In 47 random cases with a rate, most of them small, a separate search from other random starts gave one over ten times higher in 1 (2%), by 300,000 times, and over ten times lower in 2.", "DFT refines only the potential's lowest saddle for a stage, unless that fails. "], "molecules": {"TiH3I": {"spin": "singlet", "reacting_bonds": ["Ti–I 2.51 Å, order 1.20"], "dipole_D": 0.42, "symmetry_number": 3}, "SiH4": {"spin": "singlet", "reacting_bonds": ["Si–H 1.48 Å, order 0.96"], "charges_e": ["Si +0.29"], "dipole_D": 0.0, "symmetry_number": 12}, "TiH4": {"spin": "singlet", "reacting_bonds": ["Ti–H 1.69 Å, order 0.97"], "dipole_D": 0.0, "symmetry_number": 12}, "SiH3I": {"spin": "singlet", "reacting_bonds": ["Si–I 2.42 Å, order 1.14"], "charges_e": ["Si +0.28"], "dipole_D": 1.18, "symmetry_number": 3}}, "reaction_enthalpy_at_298_K_kJ_mol": {"ωB97M-V": 114.1, "PW6B95-D3(BJ)": 124.2, "PBE0-D3(BJ)": 121.2, "r²SCAN-D4": 131.3, "CCSD(T)": 134.9, "range": "20.8 kJ/mol, 17% of their mean size", "signs": "agree"}, "of_which_zero_point_kJ_mol": -3.9, "reaction_entropy_at_298_K_J_mol_K": -2.4, "ωB97M-V_reaction_free_energy_at_1_bar_kJ_mol": {"100 °C": 115.0, "200 °C": 115.2, "300 °C": 115.3, "400 °C": 115.4}, "paths": [{"whole_spin": "singlet", "tries": 192, "path": "The lowest found. A lower one may exist.", "stages": [{"saddle_between": "the reactants' complex and the products' complex, by descents in DFT", "imaginary_mode_cm-1": "149i", "enthalpy_over_the_free_reactants_at_298_K_kJ_mol": {"ωB97M-V": 77.1, "PW6B95-D3(BJ)": 63.4, "PBE0-D3(BJ)": 58.6, "r²SCAN-D4": 71.5, "CCSD(T)": 71.3, "range": "18.5 kJ/mol, 27% of their mean size", "signs": "agree"}, "of_which_zero_point_kJ_mol": 8.0, "entropy_at_298_K_J_mol_K": -140.7, "parting": ["Ti–I 2.73 Å, order 0.62", "Si–H 1.70 Å, order 0.43"], "forming": ["Ti–H 1.75 Å, order 0.48", "Si–I 2.62 Å, order 0.73"], "other_bonds_between_the_two": ["Ti–Si 2.61 Å, order 0.42", "Ti–H 2.08 Å, order 0.19"], "charge_on_the_first_reactants_atoms_e": -0.04, "structure_Å": "Ti 0.00 0.00 0.00; H -1.38 -0.95 0.38; H 0.63 -0.35 -1.53; H -0.77 1.47 -0.30; I 2.00 -1.01 1.56; Si 2.01 1.48 0.74; H 0.39 1.26 1.16; H 3.48 1.36 0.48; H 1.89 2.73 1.53; H 1.46 1.31 -0.68"}], "lowest_complexes_found": [{"what": "the reactants' complex", "enthalpy_over_the_free_reactants_at_298_K_kJ_mol": {"ωB97M-V": -29.6, "PW6B95-D3(BJ)": -45.2, "PBE0-D3(BJ)": -52.6, "r²SCAN-D4": -46.1, "range": "23.0 kJ/mol, 53% of their mean size", "signs": "agree"}, "entropy_at_298_K_J_mol_K": -132.4, "parting": ["Ti–I 2.55 Å, order 1.12", "Si–H 1.55 Å, order 0.70"], "forming": ["Ti–H 1.98 Å, order 0.25", "Si–I 4.45 Å, order 0.00"], "other_bonds_between_the_two": ["Ti–Si 2.50 Å, order 0.57", "Ti–H 1.98 Å, order 0.25", "H–Si 1.92 Å, order 0.28"], "charge_on_the_first_reactants_atoms_e": -0.15}]}], "rates": {"°C": [100, 200, 300, 400], "log10_rate_constant_cm3_per_molecule_and_s": {"ωB97M-V": [-25.6, -22.4, -20.5, -19.3], "PW6B95-D3(BJ)": [-27.0, -23.2, -20.8, -19.1], "PBE0-D3(BJ)": [-26.5, -22.9, -20.5, -18.9], "r²SCAN-D4": [-28.0, -24.0, -21.4, -19.7], "CCSD(T)": [-28.5, -24.4, -21.8, -19.9], "range": [2.9, 2.0, 1.3, 1.0]}, "ωB97M-V_log10_chance_per_collision": [-16.2, -13.1, -11.3, -10.1], "ωB97M-V_limited_at_300_°C_by": "a saddle", "ωB97M-V_tunnelling_factor_at_the_highest_saddle": [1.0, 1.0, 1.0, 1.0]}, "run_times": ["search over shapes, conformers and spins, with the learned potential OrbMol-v2, 4 runs (5 atoms): 13 to 18 s each on 4 vCPUs (AMD EPYC, Intel Xeon).", "ωB97X-D3(BJ) relaxations and vibrations, and single points in four functionals, in PySCF, 4 runs (5 atoms): 24 to 79 s each on 4 vCPUs (AMD EPYC).", "search for a reaction's path, with the learned potential OrbMol-v2, 2 runs (10 atoms): 166 to 312 s each on 16 vCPUs (AMD EPYC).", "ωB97X-D3(BJ) saddle search and vibrations, and single points in four functionals, in PySCF (10 atoms): 647 s on 8 vCPUs (AMD EPYC).", "ωB97X-D3(BJ) relaxation of a complex, its vibrations, and single points in four functionals, in PySCF (10 atoms): 320 s on 8 vCPUs (AMD EPYC).", "CCSD(T) in a triple-zeta basis, and MP2 in that and a quadruple-zeta one, in PySCF (10 atoms): 530 s on 8 vCPUs (AMD EPYC).", "CCSD(T) in a triple-zeta basis, and MP2 in that and a quadruple-zeta one, in PySCF, 4 runs (5 atoms): 31 to 242 s each on 4 vCPUs (AMD EPYC)."]}